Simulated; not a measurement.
{"formula": "CaIr2In9", "space_group": "P6/mmm", "property": "plasma frequency and Fermi velocity", "method": {"name": "r²SCAN", "program": "The DFT code and BoltzTraP2 26.3.1", "known_error": "In our tests on 28 metals, its plasma frequencies missed the measured ones by 13% in the median and were mostly too high, most of all in the magnets Fe and FeSn, at 1.7 and 2.6 times the measured."}, "notes": ["BoltzTraP2 interpolated the bands from 192 irreducible k-points. The sums over the Fermi surface are at 300 K, without spin–orbit coupling. The plasma frequency is Drude's, unscreened. All electrons are taken to have one mean free path λ, which isn't calculated. Correlations that make electrons heavier are left out."], "structure": {"cell": {"a": 8.939, "c": 4.177}, "sites": [["Ca", "1a", 0, 0, 0], ["Ir", "2c", "1/3", "2/3", 0], ["In", "3f", 0.5, 0, 0], ["In", "6m", 0.2031, 0.4062, 0.5]], "relaxed_in": "r²SCAN", "starting_structure": "a guess, made by putting other elements into another crystal's structure, and relaxing or resizing it with learned potentials"}, "values": {"plasma_frequency_eV": 3.2, "rms_fermi_velocity_1e5_m_per_s": 5.49, "resistivity_times_mean_free_path_1e-16_ohm_m2": 30.4, "lowest_plasma_frequency_eV": 3.01, "highest_plasma_frequency_eV": 3.54, "resistivity_times_mean_free_path_along_best_axis_1e-16_ohm_m2": 25.9, "resistivity_times_mean_free_path_along_worst_axis_1e-16_ohm_m2": 33.3}, "ground_state": {"method": "r²SCAN", "program": "dft", "energy_above_hull_meV_per_atom": 46, "magnetic_order": "none"}, "notes_on_the_results": {"notes": ["The plasma frequency is 3.01 eV in the ab plane and 3.54 along c, with a root mean square of 3.20. On their own k-mesh, these sums have 0.31 states per eV and atom at the Fermi level.", "The resistivity times λ is 33.3 × 10⁻¹⁶ Ω m² in the ab plane and 25.9 along c, with a harmonic mean of 30.4."]}, "run_times": {"this_property": ["r²SCAN single point with band energies (12 atoms, 250 k-points, bands at 36 k-points): 28 s on 4 vCPUs (Intel Xeon).", "r²SCAN single point with band energies, 4 runs (12 atoms, 250 k-points): from 14 s (bands at 192 k-points) to 42 s (bands at 320 k-points) on 16 vCPUs, summing to 91 s.", "BoltzTraP2, band interpolation and Boltzmann transport, 3 runs (12 atoms, 6 bands): from 7 s (36 irreducible k-points) to 8 s (90 irreducible k-points) on 4 vCPUs (AMD EPYC), summing to 22 s.", "Together these used 28 vCPU-minutes."]}}